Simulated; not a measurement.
{"formula": "AcAg2Zn3", "space_group": "P6/mmm", "property": "Bader charges", "method": {"name": "r²SCAN, with Bader's analysis of the density", "program": "our DFT code", "known_error": "In our tests on over 100 crystals, our DFT code's and VASP's mean charges of an element differed by 0.01 e in the median, and by about 0.3 e at most, in perchlorates, where our DFT code's match a calculation with all the electrons."}, "notes": ["A Bader charge is not an oxidation state: in a salt it's usually smaller, and in an alloy it also counts how the atoms share the space.", "Our own script averages the atoms' charges, and gives any maximum of the density on a bond between two like atoms of a non-metal or metalloid to those atoms.", "Electrons between the atoms, as in an electride, count as an atom's unless the density has a maximum there.", "The values leave out spin–orbit coupling."], "structure": {"cell": {"a": 5.593, "c": 4.467}, "sites": [["Ac", "1a", 0, 0, 0], ["Ag", "2c", "1/3", "2/3", 0], ["Zn", "3g", 0.5, 0, 0.5]], "relaxed_in": "r²SCAN", "starting_structure": "a guess, made by putting other elements into another crystal's structure, and relaxing or resizing it with learned potentials"}, "values": {"mean_charges_e": {"Ac": 1.6, "Ag": -0.57, "Zn": -0.15}, "mean_basin_volumes_Å3": {"Ac": 26.1, "Ag": 20.5, "Zn": 18.0}}, "ground_state": {"method": "r²SCAN", "program": "our DFT code", "energy_above_hull_meV_per_atom": 2, "magnetic_order": "none"}, "run_times": {"this_property": ["Our DFT code, r²SCAN single point with Bader charges (6 atoms, 891 k-points): 13 s on 4 vCPUs (Intel Xeon)."]}}